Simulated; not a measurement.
{"formula": "Cs2SiB4S9", "space_group": "C2", "property": "band gap", "method": {"name": "HSE06, without phonons or spin–orbit coupling, but for the values that name the coupling", "program": "dft", "known_error": "In our tests on 150 semiconductors to which it gave 1 to 4 eV, HSE06 missed the measured gap by 0.3 eV on average, and was up to about 1 eV too narrow in ionic ones."}, "notes": ["Coordinates of k are in the reciprocal axes of the conventional cell."], "values": {"band_gap_eV": 3.34, "gap_type": "indirect", "valence_top_at": "Γ", "conduction_bottom_at": "zone-boundary point k = (0, 0, 0.5)", "least_direct_gap_eV": 3.5, "least_direct_gap_at": "zone-boundary point k = (0, 1, 0)", "band_gap_with_spin_orbit_eV": 3.34}, "structure": {"cell": {"a": 10.95, "b": 12.652, "c": 8.09, "beta": 135.71}, "sites": [["Cs", "2a", 0, 0, 0], ["Cs", "2b", 0, 0.2618, 0.5], ["Si", "2a", 0, 0.4936, 0], ["B", "4c", 0.0674, 0.6492, 0.3944], ["B", "4c", 0.2298, 0.7922, 0.8211], ["S", "2b", 0, 0.5568, 0.5], ["S", "4c", 0.1216, 0.7275, 0.8868], ["S", "4c", 0.162, 0.4088, 0.9873], ["S", "4c", 0.185, 0.5733, 0.3318], ["S", "4c", 0.247, 0.7542, 0.6257]], "relaxed_in": "r²SCAN+rVV10", "starting_structure": "a guess, made by putting other elements into another crystal's structure, and relaxing or resizing it with learned potentials"}, "ground_state": {"method": "r²SCAN+rVV10", "program": "dft", "energy_above_hull_meV_per_atom": 0, "band_gap_eV": 2.63, "magnetic_order": "none"}, "notes_on_the_results": {"notes": ["Spin–orbit coupling doesn't change the gap in r²SCAN on this structure, and so is taken not to change HSE06's."]}, "run_times": {"this_property": ["HSE06 single point with band energies (16 atoms, 3×3×3 k-mesh, bands at 6 k-points): 26 s on 16 vCPUs (AMD EPYC).", "r²SCAN single point (16 atoms, 3×3×3 k-mesh): 12 s on 4 vCPUs (AMD EPYC).", "r²SCAN single point (16 atoms, 5×5×5 k-mesh): 11 s on 16 vCPUs (AMD EPYC).", "r²SCAN single point with band energies, 2 runs (16 atoms, 3×3×3 k-mesh): 8 s (bands at 27 k-points) and 13 s (bands at 77 k-points) on 16 vCPUs (AMD EPYC).", "r²SCAN single point with band energies (16 atoms, 3×3×3 k-mesh, bands at 15 k-points): 14 s on 4 vCPUs (AMD EPYC).", "r²SCAN+SOC single point with band energies (16 atoms, 3×3×3 k-mesh, with a search for the band edges over many further k-points): 44 s on 16 vCPUs (AMD EPYC).", "Together these used 29 vCPU-minutes.", "Of these, the runs added for a study of the band edges with spin–orbit coupling (methods run: r²SCAN, r²SCAN+SOC) used 22 vCPU-minutes.", "A calculation may also rest on runs that weren't added for it."]}}